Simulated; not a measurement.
{"series": "Selective deposition: MoCl₅ [molybdenum pentachloride] on a layer of each inhibitor on Mo(110), with half a layer of O in threefold hollows (2×1)", "what_changes": "the inhibitor", "about": "These values are gathered from the members' own records, and the series may have further members that aren't given here. A pair of members is compared in the methods that have both. The methods disagree on it if two put it in opposite orders, each by more than any stated margin, and it's otherwise too close to tell if one is within that margin. Signs are counted likewise. A percentage is null where the mean size is within the margin. Agreement between methods doesn't show that they're right.", "quantities": [{"quantity": "the whole precursor's adsorption energy on the full layer, in eV", "methods_and_checks": ["Plane-wave PAW DFT on slabs in the DFT code. Learned potentials proposed the structures, r²SCAN+rVV10 converged them, and any other method is a single point on those. Energies have no zero-point terms. Each member has the fastest of its searched reactions, by transition-state theory at 250 °C and 10 Pa, so the sort can change along the series. A product can fall back until its by-product leaves, or until a further step uses it up, which is assumed to take a second. An H atom that splits off an arriving molecule on a metal is assumed not to return. The layer is one packing in a small periodic cell, on an ideal slab, and a missing molecule repeats in every cell. A real layer has a range of gaps, and boundaries and dirt, and can spread aside to make room. A co-reactant can also change it, as by hydrolysing a silane's remaining ligands. So these numbers don't say whether a real film grows. No barrier in a layer has been checked against a measurement. Forty cases on layers were searched again, from another seed and with twice the effort. In r²SCAN+rVV10, 76 bound states moved by 0.06 eV on average (5% of the binding), and three were lower by 0.2 to 0.9 eV. 126 reactions' tops moved by 0.15 eV (13% of their mean distance from the gas's level): 12 were lower by 0.2 to 1.3 eV, and 14 higher by 0.2 to 1.0. So the fastest rate at 250 °C moved over a hundredfold on 17 of 75 faces. Both searches share their potentials and their rules for sites, and can miss the same path. These are calculated steps on ideal slabs, and no forecast of whether or where a film grows, even where the methods agree. A rule that we built on such steps called 22 of 50 published cases of selective deposition rightly (44%), where always saying “no selectivity” gets 25."], "members": [{"member": "BuSH [butanethiol]", "note": "It's held by a transfer of charge, with no bond, and so this depends on its coverage.", "r²SCAN+rVV10": -1.64, "rev-vdW-DF2": -1.31, "optB88-vdW": -1.56}, {"member": "SiMe₃(NMe₂) [(dimethylamino)trimethylsilane]", "r²SCAN+rVV10": -3.04, "rev-vdW-DF2": -2.32, "optB88-vdW": -2.52}, {"member": "aniline", "note": "It's held by a transfer of charge, with no bond, and so this depends on its coverage.", "r²SCAN+rVV10": -1.18, "rev-vdW-DF2": -0.94, "optB88-vdW": -1.14}], "agreement": {"margin": 0.1, "all methods": {"on_each_member's_sign": {"agree": 3, "disagree": 0}, "on_each_pair's_order": {"agree": 3, "disagree": 0}}, "rev-vdW-DF2 against r²SCAN+rVV10": {"on_each_member's_sign": {"agree": 3, "disagree": 0}, "on_each_pair's_order": {"agree": 3, "disagree": 0}, "mean_difference": 0.43, "mean_absolute_difference_as_percent_of_the_mean_size": 22.0, "mean_absolute_difference_in_changes_between_members_as_percent_of_their_mean_size": 25.8}, "optB88-vdW against r²SCAN+rVV10": {"on_each_member's_sign": {"agree": 3, "disagree": 0}, "on_each_pair's_order": {"agree": 3, "disagree": 0}, "mean_difference": 0.213, "mean_absolute_difference_as_percent_of_the_mean_size": 10.9, "mean_absolute_difference_in_changes_between_members_as_percent_of_their_mean_size": 25.8}}}, {"quantity": "the energy of the fastest reaction's top on the full layer, from the reactants, in eV", "methods_and_checks": ["Plane-wave PAW DFT on slabs in the DFT code. Learned potentials proposed the structures, r²SCAN+rVV10 converged them, and any other method is a single point on those. Energies have no zero-point terms. Each member has the fastest of its searched reactions, by transition-state theory at 250 °C and 10 Pa, so the sort can change along the series. A product can fall back until its by-product leaves, or until a further step uses it up, which is assumed to take a second. An H atom that splits off an arriving molecule on a metal is assumed not to return. The layer is one packing in a small periodic cell, on an ideal slab, and a missing molecule repeats in every cell. A real layer has a range of gaps, and boundaries and dirt, and can spread aside to make room. A co-reactant can also change it, as by hydrolysing a silane's remaining ligands. So these numbers don't say whether a real film grows. No barrier in a layer has been checked against a measurement. Forty cases on layers were searched again, from another seed and with twice the effort. In r²SCAN+rVV10, 76 bound states moved by 0.06 eV on average (5% of the binding), and three were lower by 0.2 to 0.9 eV. 126 reactions' tops moved by 0.15 eV (13% of their mean distance from the gas's level): 12 were lower by 0.2 to 1.3 eV, and 14 higher by 0.2 to 1.0. So the fastest rate at 250 °C moved over a hundredfold on 17 of 75 faces. Both searches share their potentials and their rules for sites, and can miss the same path. These are calculated steps on ideal slabs, and no forecast of whether or where a film grows, even where the methods agree. A rule that we built on such steps called 22 of 50 published cases of selective deposition rightly (44%), where always saying “no selectivity” gets 25."], "members": [{"member": "BuSH [butanethiol]", "note": "[C₄H₉S]* + MoCl₅ → Cl* + [C₄H₉S]MoCl₄, where the inhibitor's group is in square brackets.", "r²SCAN+rVV10": -0.35, "rev-vdW-DF2": 0.33, "optB88-vdW": 0.08}, {"member": "SiMe₃(NMe₂) [(dimethylamino)trimethylsilane]", "note": "MoCl₅ → MoCl₄* + Cl*, where the product has changes beyond this equation (1 more Cl parted from the Mo). It's taken to have no barrier, which DFT didn't test. Somewhere on its path inhibitors have moved across the face, with no barrier calculated for that. Somewhere on its path other bonds changed too, or an inhibitor was pushed up."}, {"member": "aniline", "note": "MoCl₅ → MoCl₄* + Cl*. Its top is a constrained structure, and no saddle. Somewhere on its path inhibitors have moved across the face, with no barrier calculated for that.", "r²SCAN+rVV10": -0.33, "rev-vdW-DF2": 0.03, "optB88-vdW": -0.22}], "agreement": {"margin": 0.1, "all methods": {"on_each_member's_sign": {"agree": 0, "disagree": 1, "too_close_to_tell": 1}, "on_each_pair's_order": {"agree": 0, "disagree": 0, "too_close_to_tell": 1}}, "rev-vdW-DF2 against r²SCAN+rVV10": {"on_each_member's_sign": {"agree": 0, "disagree": 1, "too_close_to_tell": 1}, "on_each_pair's_order": {"agree": 0, "disagree": 0, "too_close_to_tell": 1}, "mean_difference": 0.52, "mean_absolute_difference_as_percent_of_the_mean_size": 152.9, "mean_absolute_difference_in_changes_between_members_as_percent_of_their_mean_size": null}, "optB88-vdW against r²SCAN+rVV10": {"on_each_member's_sign": {"agree": 1, "disagree": 0, "too_close_to_tell": 1}, "on_each_pair's_order": {"agree": 0, "disagree": 0, "too_close_to_tell": 1}, "mean_difference": 0.27, "mean_absolute_difference_as_percent_of_the_mean_size": 79.4, "mean_absolute_difference_in_changes_between_members_as_percent_of_their_mean_size": null}}}, {"quantity": "the whole precursor's adsorption energy on the layer with one molecule missing, in eV", "methods_and_checks": ["Plane-wave PAW DFT on slabs in the DFT code. Learned potentials proposed the structures, r²SCAN+rVV10 converged them, and any other method is a single point on those. Energies have no zero-point terms. Each member has the fastest of its searched reactions, by transition-state theory at 250 °C and 10 Pa, so the sort can change along the series. A product can fall back until its by-product leaves, or until a further step uses it up, which is assumed to take a second. An H atom that splits off an arriving molecule on a metal is assumed not to return. The layer is one packing in a small periodic cell, on an ideal slab, and a missing molecule repeats in every cell. A real layer has a range of gaps, and boundaries and dirt, and can spread aside to make room. A co-reactant can also change it, as by hydrolysing a silane's remaining ligands. So these numbers don't say whether a real film grows. No barrier in a layer has been checked against a measurement. Forty cases on layers were searched again, from another seed and with twice the effort. In r²SCAN+rVV10, 76 bound states moved by 0.06 eV on average (5% of the binding), and three were lower by 0.2 to 0.9 eV. 126 reactions' tops moved by 0.15 eV (13% of their mean distance from the gas's level): 12 were lower by 0.2 to 1.3 eV, and 14 higher by 0.2 to 1.0. So the fastest rate at 250 °C moved over a hundredfold on 17 of 75 faces. Both searches share their potentials and their rules for sites, and can miss the same path. These are calculated steps on ideal slabs, and no forecast of whether or where a film grows, even where the methods agree. A rule that we built on such steps called 22 of 50 published cases of selective deposition rightly (44%), where always saying “no selectivity” gets 25."], "members": [{"member": "BuSH [butanethiol]", "note": "It's held by a transfer of charge, with no bond, and so this depends on its coverage.", "r²SCAN+rVV10": -1.68, "rev-vdW-DF2": -1.31, "optB88-vdW": -1.54}, {"member": "SiMe₃(NMe₂) [(dimethylamino)trimethylsilane]", "r²SCAN+rVV10": -3.0, "rev-vdW-DF2": -2.29, "optB88-vdW": -2.43}, {"member": "aniline", "note": "It's held by a transfer of charge, with no bond, and so this depends on its coverage.", "r²SCAN+rVV10": -1.36, "rev-vdW-DF2": -1.04, "optB88-vdW": -1.32}], "agreement": {"margin": 0.1, "all methods": {"on_each_member's_sign": {"agree": 3, "disagree": 0}, "on_each_pair's_order": {"agree": 3, "disagree": 0}}, "rev-vdW-DF2 against r²SCAN+rVV10": {"on_each_member's_sign": {"agree": 3, "disagree": 0}, "on_each_pair's_order": {"agree": 3, "disagree": 0}, "mean_difference": 0.467, "mean_absolute_difference_as_percent_of_the_mean_size": 23.2, "mean_absolute_difference_in_changes_between_members_as_percent_of_their_mean_size": 23.8}, "optB88-vdW against r²SCAN+rVV10": {"on_each_member's_sign": {"agree": 3, "disagree": 0}, "on_each_pair's_order": {"agree": 3, "disagree": 0}, "mean_difference": 0.25, "mean_absolute_difference_as_percent_of_the_mean_size": 12.4, "mean_absolute_difference_in_changes_between_members_as_percent_of_their_mean_size": 32.3}}}]}